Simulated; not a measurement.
{"formula": "Ti12SnBi3", "space_group": "Pmmm", "property": "magnetic ground state among collinear orders", "method": {"name": "r²SCAN", "program": "dft", "known_error": "On metals with no moment on V to Ni or in an f shell in our tests, it told rightly whether a magnet has a net moment or is an antiferromagnet in 4 of 7, gave moments to 7 of 18 that have no magnetic order, and made weak magnets' moments several times too large. Its competing phases and elements may have used any of our builds. Put on one zero, their energies agreed within 0.13 meV per atom in nine of ten, but about one magnetic run in fifty ended in another state."}, "notes": ["The moments are spins alone, and a site's is that within a sphere whose radius is about 0.4 of its atom's shortest bond.", "A label such as Ti1 counts that element's sites, in the structure's order.", "The values with spin–orbit coupling rest on a further run, with no atom moved and the spins started along c. All the others leave it out.", "r²SCAN can give a metal moments that are too large, or that the real one lacks, and can choose the wrong order."], "caution": "Some of these results are doubtful; see the notes after them.", "values": {"magnetic_order": "ferromagnetic", "kind_of_order_is_decided_in_this_method": true, "net_moment_μB_per_formula_unit": 10.89, "magnetisation_T": 0.43, "site_moments_μB": {"Ti1": 0.7, "Ti2": 0.65, "Ti3": 0.65, "Ti4": 0.54, "Ti5": 0.64, "Sn": -0.06, "Bi1": -0.04, "Bi2": -0.04}, "spin_polarisation_at_fermi_level_percent": -17, "with_spin_orbit": {"sizes_of_spin_moments_μB": {"Ti": {"from": 0.53, "to": 0.65}}, "net_spin_moment_μB_per_formula_unit": 10.59}, "without_it_on_the_same_k_points": {"sizes_of_spin_moments_μB": {"Ti": {"from": 0.52, "to": 0.66}}, "net_spin_moment_μB_per_formula_unit": 10.63}, "list_of_orders": [{"order": "parallel spins", "energy_meV_per_magnetic_atom": 0}, {"order": "spins opposed in all of the Ti3–Ti3 pairs at 2.61 Å, none of the Ti5–Ti5 pairs at 2.62 Å, none of the Ti2–Ti2 pairs at 2.64 Å and none of the Ti4–Ti4 pairs at 2.65 Å (0.6 μB on only 5/6 of the Ti)", "energy_meV_per_magnetic_atom": 12.9}, {"order": "spins opposed in none of the Ti1–Ti1 pairs at 2.60 Å, none of the Ti3–Ti3 pairs at 2.61 Å, none of the Ti5–Ti5 pairs at 2.62 Å, all of the Ti2–Ti2 pairs at 2.64 Å, all of the Ti4–Ti4 pairs at 2.65 Å and none of the Ti1–Ti5 pairs at 3.22 Å", "energy_meV_per_magnetic_atom": 13.5}, {"order": "spins opposed in all of the Ti1–Ti1 pairs at 2.60 Å, none of the Ti3–Ti3 pairs at 2.61 Å, none of the Ti5–Ti5 pairs at 2.62 Å, all of the Ti2–Ti2 pairs at 2.64 Å, none of the Ti4–Ti4 pairs at 2.65 Å and half of the Ti1–Ti5 pairs at 3.22 Å (0.2 to 0.7 μB on Ti)", "energy_meV_per_magnetic_atom": 23}]}, "structure": {"cell": {"a": 5.302, "b": 5.303, "c": 10.594}, "sites": [["Ti", "2m", 0, 0.2552, 0], ["Ti", "2n", 0, 0.2488, 0.5], ["Ti", "2s", 0.5, 0, 0.1233], ["Ti", "2s", 0.5, 0, 0.3751], ["Ti", "4x", 0.2529, 0.5, 0.2474], ["Sn", "1f", 0.5, 0.5, 0], ["Bi", "1h", 0.5, 0.5, 0.5], ["Bi", "2q", 0, 0, 0.2498]], "relaxed_in": "r²SCAN", "starting_structure": "a guess, made by putting other elements into another crystal's structure, and relaxing or resizing it with learned potentials"}, "ground_state": {"method": "r²SCAN", "program": "dft", "energy_above_hull_meV_per_atom": 4}, "notes_on_the_results": {"notes": ["By their coarse meshes of k-points, the list's energies can be several meV off.", "The polarisation is averaged over about 0.1 eV, and is negative since it favours the minority spin.", "This is the lowest state found from 44 collinear starts. The list's distances and energies, per Ti, are from rougher runs with fewer k-points, on the structure relaxed from parallel spins. With the two compared states relaxed and with the full k-points, the best other state (spins opposed in none of the Ti1–Ti1 pairs at 2.60 Å, all of Ti3–Ti3 at 2.61 Å, none of Ti5–Ti5 at 2.62 Å, none of Ti2–Ti2 at 2.64 Å, none of Ti4–Ti4 at 2.65 Å and half of Ti1–Ti5 at 3.22 Å) lies 11.2 meV per Ti higher. The list leaves out further states, from +13.7 up."]}}